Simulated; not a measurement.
{"material": "P-3m1 Ag₂F(01-11) on Pa-3 ZnSe₂(110)", "family": "metals on semiconductors and insulators", "design": {"substrate": "ZnSe2", "film": "Ag2F", "fit": 1}, "method": "One abrupt interface between two stoichiometric slabs in vacuum, at 0 K, with the film strained to the substrate. Indices are on the axes of each space group's standard setting. Each crystal was relaxed beforehand in r²SCAN+rVV10 in VASP. The learned potential PET-MAD ranked its faces and endings, and with D3 chose the arrangement, and but for magnetic metals and some other magnets set the film's thinning and inner displacements and each slab's far face, which DFT holds as they are. r²SCAN+rVV10 in our DFT code (PAW, 480 eV, dipole correction) relaxed up to 6 Å on each side of the interface, and the same atoms of each slab alone, for up to three pairs of endings. The values are those of the pair with the highest work of separation less the cost of its two cuts, which is the potential's less what the bare slabs gain in DFT. Band edges are those of the unstrained bulk crystals in HSE06, plus any spin–orbit shift from r²SCAN in VASP, lined up by the atoms' potentials in each slab's middle, and followed to the interface along any field there.", "check_against_measurements": {"summary": "The barriers were compared with published measurements on 249 pairs, whatever face was measured and with a pair's two barriers related by its measured gap, and were 0.45 eV off for electrons and 0.53 for holes (root mean square), with the largest misses on wide gaps. Their differences between two substrates under one metal beat predicting none, though for electrons only narrowly without the gaps of over 5 eV, but those between two metals on one substrate didn't: they were 0.44 eV off against 0.38, though 70% of those measured at 0.2 eV or more had the right sign. The works were compared with those of 62 pairs, mostly from liquid drops on ceramics or glass and then raised by 28% (the median by which the solid metals' calculated surface energies exceed their liquids' measured surface tensions), and were 0.76 J/m² too high on average, most of all on nitrides, SiC and diamond, and their differences were worse than predicting none (1.04 against 0.54 J/m²). The dipole is unchecked. Where two metals' barriers were calculated to differ by 0.65 eV or more, the measured difference was typically a third of that, so a ranking of metals is the calculation's, and may not hold in real contacts. The 25 electron barriers that were calculated at 0.6 eV or less, with 1.5 eV or more for holes, were 0.5 eV too low on average. About a fifth of the library was added after this comparison: most of its magnets, ordered alloys and semimetals, every crystal of over 24 atoms, and those with Pr, Nd or a noble gas. Eleven electron barriers with those metals, seven of them Cr's, were then 0.77 eV off, or 0.43 without Cr on BN, which was 2.2 eV too low. Three more were stopped unfinished.", "properties": {"electron barrier": {"bar": "missed, with an error in a change of substrate of 0.63 eV, against a bar of 0.40 and 1.31 for predicting no change", "least_change_taken_as_resolved": "0.65 eV"}, "hole barrier": {"bar": "missed, with an error in a change of substrate of 0.80 eV, against a bar of 0.40 and 1.71 for predicting no change", "least_change_taken_as_resolved": "0.8 eV"}}, "failed": {"a barrier's change between two metals on one substrate": "an error of 0.44 eV, against a bar of 0.40 and 0.38 for predicting no change", "work of separation": "an error in a change of 1.04 J/m², against a bar of 0.45 and 0.54 for predicting no change"}}, "known_limit": "Against measurements of liquid metals on crystals with a gap, this method's works of separation did worse than predicting no change. They are those of ideal, clean faces, and can be many times the measured ones, above all on diamond, SiC and nitrides.", "warnings": ["Nothing tests how far the two crystals would react in time, or whether this interface could be grown. Other faces, endings or oxygen contents can give very different values."], "caution": "Some of these results are doubtful; see the notes after them.", "substrate": {"formula": "ZnSe2", "space_group": "Pa-3", "lattice_lengths_A": [6.28, 6.28, 6.28], "face": "(110)", "cells_in_the_ending": 1, "outer_planes_before_relaxing": "Se, Zn₂Se₂ at 1.0 Å, Se₂ at 2.1 Å (the cut goes through a plane of Se₂, and leaves it partly filled, with Se)", "on_the_relaxed_bare_face": "each element's outermost atom lies at a depth of 0.0 Å for Se and 1.4 Å for Zn", "hse06_gap_eV": 1.65, "r2scan_rvv10_gap_without_spin_orbit_coupling_eV": 1.12, "spin_orbit_coupling_included": true, "bare_ionisation_energy_eV": 5.49, "bare_electron_affinity_eV": 3.83}, "film": {"formula": "Ag2F", "space_group": "P-3m1", "lattice_lengths_A": [2.97, 2.97, 5.714], "face": "(01-11)", "cells_in_the_ending": 1, "outer_planes_before_relaxing": "Ag₂F, Ag₂F at 2.4 Å", "on_the_relaxed_bare_face": "each element's outermost atom lies at a depth of 0.0 Å for F and 0.1 Å for Ag", "note": "The lattice lengths are the unstrained crystal's, and the bare levels the strained film's.", "bare_work_function_eV": 4.7}, "fit": "6 cells of Ag₂F(01-11) on 2 of ZnSe₂(110), with [2-1-10] along [1-10], in 111.5 Å² and 210 atoms; the film is strained by +0.2% and −0.3% in the plane and +0.3% along its normal", "values": {"electron_barrier_eV": 1.02, "hole_barrier_eV": 0.64, "work_of_separation_J_per_m2": 1.04, "shortest_distance_across_A": 1.98, "interface_dipole_eV": -0.15}, "standard_errors": {}, "definitions": {"electron_barrier_eV": "The substrate's conduction edge less the Fermi level.", "hole_barrier_eV": "The Fermi level less the substrate's valence edge.", "work_of_separation_J_per_m2": "The energy to part the interface into two relaxed slabs, with the film still strained.", "shortest_distance_across_A": "The shortest distance between an atom of the substrate and one of the film.", "interface_dipole_eV": "How far joining raises the film's levels against the substrate's, from where a common vacuum level puts them."}, "search": ["the learned potential PET-MAD, with D3's dispersion, relaxed 32 placings, and has a work of separation of 1.09 J/m² for this one", "ZnSe₂ ends, before relaxing and in one cell of its face, in Se, Zn₂Se₂ at 1.0 Å, Se₂ at 2.1 Å (the cut goes through a plane of Se₂, and leaves it partly filled, with Se)", "Ag₂F ends, before relaxing and in one cell of its face, in Ag₂F, Ag₂F at 2.4 Å"], "other_endings": [], "bonding": "shortest distance across 1.98 Å (F–Zn, the film's atom first); contacts within 1.17 times their covalent radii and 0.7 Å of both atoms' shortest: F–Zn 5.4 per nm² at 1.98–2.07 Å, Ag–Se 10.8 per nm² at 2.59–3.01 Å", "structure": {"cell_A": [[0.0, 8.881, 0.0], [-12.56, 0.0, 0.0], [0.0, 0.0, 48.0]], "symbols": "Se Zn Zn Se Se Se Se Zn Zn Se Se Se Se Zn Zn Se Se Se Se Zn Zn Se Se Se Se Zn Zn Se Se Se Se Zn Zn Se Se Se Se Zn Zn Se Se Se Se Zn Zn Se Se Se Se Zn Zn Se Se Se Se Zn Zn Se Se Se Se Zn Zn Se Se Se Se Zn Zn Se Se Se Se Zn Zn Se Se Se Se Zn Zn Se Se Se Se Zn Zn Se Se Se Se Zn Zn Se Se Se Se Zn Zn Se Se Se Se Zn Zn Se Se Se Se Zn Zn Se Se Se Se Zn Zn Se Se Se Ag F Ag Ag F Ag Ag F Ag Ag F Ag Ag F Ag Ag F Ag Ag F Ag Ag F Ag Ag F Ag Ag F Ag Ag F Ag Ag F Ag Ag F Ag Ag F Ag Ag F Ag Ag F Ag Ag F Ag Ag F Ag Ag F Ag Ag F Ag Ag F Ag Ag F Ag Ag F Ag Ag F Ag Ag F Ag Ag F Ag Ag F Ag Ag F Ag Ag F Ag Ag F Ag", "substrate_atoms": 120, "positions_from_the_learned_potential_A": [[-1.01, 6.66, 7.41], [-3.04, 2.3, 8.91], [-3.05, 6.68, 8.75], [-0.76, 1.34, 8.33], [-5.47, 3.15, 8.4], [-5.68, 6.74, 9.19], [-2.41, 4.52, 9.8], [-6.34, 0.06, 10.48], [-6.11, 4.4, 10.57], [-3.9, 0.93, 10.74], [-2.46, 7.94, 10.8], [-3.82, 4.44, 11.71], [-0.67, 2.23, 11.92], [-3.14, 6.66, 12.91], [-3.14, 2.22, 12.91], [-0.68, 5.69, 12.91], [-5.6, 7.63, 12.91], [-5.6, 2.22, 13.87], [-2.46, 0.0, 14.16], [-6.28, 4.44, 15.13], [-6.28, 0.0, 15.13], [-3.82, 5.41, 15.13], [-2.46, 3.47, 15.13], [-3.82, 0.0, 16.09], [-0.68, 6.66, 16.38], [-3.14, 2.22, 17.35], [-3.14, 6.66, 17.35], [-0.68, 1.25, 17.35], [-5.6, 3.19, 17.35], [-5.6, 6.66, 18.31], [-2.46, 4.44, 18.6], [-6.28, 0.0, 19.57], [-6.28, 4.44, 19.57], [-3.82, 0.97, 19.57], [-2.46, 7.91, 19.57], [-3.82, 4.44, 20.53], [-0.68, 2.22, 20.82], [-3.14, 6.66, 21.79], [-3.14, 2.22, 21.79], [-0.68, 5.69, 21.79], [-5.6, 7.63, 21.79], [-5.6, 2.22, 22.75], [-2.46, 0.0, 23.04], [-6.28, 4.44, 23.98], [-6.29, 0.01, 24.01], [-3.83, 5.4, 23.98], [-2.46, 3.47, 23.97], [-3.82, 8.88, 24.97], [-0.65, 6.65, 25.23], [-3.12, 2.19, 26.23], [-3.12, 6.65, 26.17], [-0.69, 1.26, 26.21], [-5.6, 3.15, 26.18], [-5.61, 6.71, 27.16], [-2.45, 4.41, 27.32], [-6.27, 0.03, 28.5], [-6.37, 4.55, 28.13], [-3.74, 0.91, 28.52], [-2.4, 7.84, 28.34], [-3.96, 4.36, 29.13], [-7.29, 6.66, 7.41], [-9.32, 2.3, 8.91], [-9.33, 6.68, 8.75], [-7.04, 1.34, 8.33], [-11.75, 3.15, 8.4], [-11.96, 6.74, 9.19], [-8.69, 4.52, 9.8], [-0.06, 0.06, 10.48], [-12.39, 4.4, 10.57], [-10.18, 0.93, 10.74], [-8.74, 7.94, 10.8], [-10.1, 4.44, 11.71], [-6.95, 2.23, 11.92], [-9.42, 6.66, 12.91], [-9.42, 2.22, 12.91], [-6.96, 5.69, 12.91], [-11.88, 7.63, 12.91], [-11.88, 2.22, 13.87], [-8.74, 0.0, 14.16], [0.0, 4.44, 15.13], [0.0, 0.0, 15.13], [-10.1, 5.41, 15.13], [-8.74, 3.47, 15.13], [-10.1, 0.0, 16.09], [-6.96, 6.66, 16.38], [-9.42, 2.22, 17.35], [-9.42, 6.66, 17.35], [-6.96, 1.25, 17.35], [-11.88, 3.19, 17.35], [-11.88, 6.66, 18.31], [-8.74, 4.44, 18.6], [0.0, 0.0, 19.57], [0.0, 4.44, 19.57], [-10.1, 0.97, 19.57], [-8.74, 7.91, 19.57], [-10.1, 4.44, 20.53], [-6.96, 2.22, 20.82], [-9.42, 6.66, 21.79], [-9.42, 2.22, 21.79], [-6.96, 5.69, 21.79], [-11.88, 7.63, 21.79], [-11.88, 2.22, 22.75], [-8.74, 0.0, 23.04], [-12.56, 4.44, 23.98], [-12.54, 8.88, 23.99], [-10.1, 5.4, 23.99], [-8.73, 3.48, 24.0], [-10.09, 0.01, 24.97], [-6.97, 6.68, 25.23], [-9.38, 2.23, 26.22], [-9.4, 6.67, 26.2], [-6.97, 1.24, 26.28], [-11.86, 3.17, 26.19], [-11.85, 6.59, 27.16], [-8.78, 4.45, 27.45], [-12.52, 8.79, 28.2], [-0.12, 4.34, 28.31], [-10.16, 1.0, 28.38], [-8.76, 7.96, 28.43], [-10.04, 4.45, 29.5], [-0.54, 2.77, 40.43], [-2.47, 4.24, 40.59], [-4.39, 2.76, 40.36], [-1.52, 4.24, 38.11], [-3.42, 2.76, 38.03], [-5.38, 4.23, 38.01], [-2.57, 2.79, 35.75], [-4.52, 4.23, 35.71], [-6.45, 2.7, 35.66], [-3.61, 4.25, 33.48], [-5.57, 2.71, 33.11], [-1.21, 2.75, 33.36], [-4.6, 2.6, 30.99], [-6.63, 1.47, 29.83], [-2.21, 4.22, 31.17], [-6.82, 4.25, 40.43], [-8.75, 5.72, 40.59], [-10.67, 4.24, 40.36], [-7.8, 5.72, 38.11], [-9.7, 4.24, 38.03], [-11.66, 5.71, 38.01], [-8.85, 4.27, 35.75], [-10.8, 5.71, 35.71], [-0.17, 4.18, 35.66], [-9.81, 5.72, 33.41], [-11.66, 4.32, 33.33], [-7.46, 4.14, 33.35], [-11.95, 3.4, 31.25], [-0.45, 2.62, 29.31], [-8.27, 5.68, 31.12], [-0.54, 5.73, 40.43], [-2.47, 7.2, 40.59], [-4.39, 5.72, 40.36], [-1.52, 7.2, 38.11], [-3.42, 5.72, 38.03], [-5.38, 7.19, 38.01], [-2.57, 5.75, 35.75], [-4.52, 7.19, 35.71], [-6.45, 5.66, 35.66], [-3.5, 7.22, 33.42], [-5.56, 5.67, 33.18], [-1.15, 5.7, 33.34], [-4.5, 5.93, 31.12], [-6.59, 4.43, 30.08], [-1.92, 7.16, 30.96], [-6.82, 7.21, 40.43], [-8.75, 8.68, 40.59], [-10.67, 7.2, 40.36], [-7.8, 8.68, 38.11], [-9.7, 7.2, 38.03], [-11.66, 8.67, 38.01], [-8.85, 7.23, 35.75], [-10.8, 8.67, 35.71], [-0.17, 7.14, 35.66], [-9.85, 8.58, 33.38], [-11.86, 7.19, 32.9], [-7.43, 7.13, 33.37], [-10.69, 6.9, 30.78], [-0.4, 5.39, 30.0], [-8.19, 8.51, 31.07], [-0.54, 8.69, 40.43], [-2.47, 1.28, 40.59], [-4.39, 8.68, 40.36], [-1.52, 1.28, 38.11], [-3.42, 8.68, 38.03], [-5.38, 1.27, 38.01], [-2.57, 8.71, 35.75], [-4.52, 1.27, 35.71], [-6.45, 8.62, 35.66], [-3.54, 1.28, 33.4], [-5.58, 8.65, 33.18], [-1.15, 8.67, 33.28], [-4.22, 8.73, 31.11], [-6.04, 7.64, 30.13], [-1.93, 1.39, 30.95], [-6.82, 1.29, 40.43], [-8.75, 2.76, 40.59], [-10.67, 1.28, 40.36], [-7.8, 2.76, 38.11], [-9.7, 1.28, 38.03], [-11.66, 2.75, 38.01], [-8.85, 1.31, 35.75], [-10.8, 2.75, 35.71], [-0.17, 1.22, 35.66], [-9.83, 2.69, 33.35], [-11.84, 1.28, 33.15], [-7.48, 1.22, 33.29], [-10.61, 0.99, 31.03], [-12.47, 8.54, 30.18], [-8.4, 2.68, 30.95]], "relaxed_positions_A": [[-1.01, 6.66, 7.41], [-3.04, 2.3, 8.91], [-3.05, 6.68, 8.75], [-0.76, 1.34, 8.33], [-5.47, 3.15, 8.4], [-5.68, 6.74, 9.19], [-2.41, 4.52, 9.8], [-6.34, 0.06, 10.48], [-6.11, 4.4, 10.57], [-3.9, 0.93, 10.74], [-2.46, 7.94, 10.8], [-3.82, 4.44, 11.71], [-0.67, 2.23, 11.92], [-3.14, 6.66, 12.91], [-3.14, 2.22, 12.91], [-0.68, 5.69, 12.91], [-5.6, 7.63, 12.91], [-5.6, 2.22, 13.87], [-2.46, 0.0, 14.16], [-6.28, 4.44, 15.13], [-6.28, 0.0, 15.13], [-3.82, 5.41, 15.13], [-2.46, 3.47, 15.13], [-3.82, 0.0, 16.09], [-0.68, 6.66, 16.38], [-3.14, 2.22, 17.35], [-3.14, 6.66, 17.35], [-0.68, 1.25, 17.35], [-5.6, 3.19, 17.35], [-5.6, 6.66, 18.31], [-2.46, 4.44, 18.6], [-6.28, 0.0, 19.57], [-6.28, 4.44, 19.57], [-3.82, 0.97, 19.57], [-2.46, 7.91, 19.57], [-3.82, 4.44, 20.53], [-0.68, 2.22, 20.82], [-3.14, 6.66, 21.79], [-3.14, 2.22, 21.79], [-0.68, 5.69, 21.79], [-5.6, 7.63, 21.79], [-5.6, 2.22, 22.75], [-2.46, 0.0, 23.04], [-6.29, 4.45, 23.99], [-6.3, 0.02, 24.02], [-3.82, 5.41, 23.99], [-2.46, 3.47, 23.98], [-3.83, 8.88, 24.97], [-0.64, 6.65, 25.25], [-3.14, 2.19, 26.23], [-3.13, 6.66, 26.19], [-0.69, 1.26, 26.2], [-5.6, 3.16, 26.18], [-5.62, 6.7, 27.18], [-2.45, 4.41, 27.36], [-6.26, 0.05, 28.51], [-6.39, 4.53, 28.16], [-3.75, 0.93, 28.54], [-2.39, 7.86, 28.37], [-3.98, 4.37, 29.15], [-7.29, 6.66, 7.41], [-9.32, 2.3, 8.91], [-9.33, 6.68, 8.75], [-7.04, 1.34, 8.33], [-11.75, 3.15, 8.4], [-11.96, 6.74, 9.19], [-8.69, 4.52, 9.8], [-0.06, 0.06, 10.48], [-12.39, 4.4, 10.57], [-10.18, 0.93, 10.74], [-8.74, 7.94, 10.8], [-10.1, 4.44, 11.71], [-6.95, 2.23, 11.92], [-9.42, 6.66, 12.91], [-9.42, 2.22, 12.91], [-6.96, 5.69, 12.91], [-11.88, 7.63, 12.91], [-11.88, 2.22, 13.87], [-8.74, 0.0, 14.16], [0.0, 4.44, 15.13], [0.0, 0.0, 15.13], [-10.1, 5.41, 15.13], [-8.74, 3.47, 15.13], [-10.1, 0.0, 16.09], [-6.96, 6.66, 16.38], [-9.42, 2.22, 17.35], [-9.42, 6.66, 17.35], [-6.96, 1.25, 17.35], [-11.88, 3.19, 17.35], [-11.88, 6.66, 18.31], [-8.74, 4.44, 18.6], [0.0, 0.0, 19.57], [0.0, 4.44, 19.57], [-10.1, 0.97, 19.57], [-8.74, 7.91, 19.57], [-10.1, 4.44, 20.53], [-6.96, 2.22, 20.82], [-9.42, 6.66, 21.79], [-9.42, 2.22, 21.79], [-6.96, 5.69, 21.79], [-11.88, 7.63, 21.79], [-11.88, 2.22, 22.75], [-8.74, 0.0, 23.04], [-12.56, 4.45, 23.99], [-12.55, 8.87, 24.0], [-10.1, 5.41, 24.0], [-8.74, 3.47, 24.0], [-10.1, 0.01, 24.97], [-6.97, 6.68, 25.24], [-9.39, 2.21, 26.22], [-9.4, 6.68, 26.22], [-6.96, 1.23, 26.28], [-11.87, 3.18, 26.2], [-11.84, 6.57, 27.2], [-8.77, 4.44, 27.46], [-12.51, 8.81, 28.22], [-0.12, 4.29, 28.35], [-10.17, 1.0, 28.4], [-8.76, 7.97, 28.43], [-10.0, 4.43, 29.56], [-0.52, 2.78, 40.44], [-2.46, 4.25, 40.6], [-4.38, 2.77, 40.38], [-1.51, 4.25, 38.13], [-3.41, 2.77, 38.05], [-5.37, 4.24, 38.02], [-2.56, 2.8, 35.77], [-4.5, 4.24, 35.73], [-6.44, 2.71, 35.68], [-3.59, 4.27, 33.48], [-5.51, 2.73, 33.08], [-1.19, 2.77, 33.37], [-4.57, 2.55, 30.95], [-6.64, 1.54, 29.8], [-2.18, 4.21, 31.16], [-6.8, 4.26, 40.44], [-8.74, 5.73, 40.6], [-10.66, 4.25, 40.38], [-7.79, 5.73, 38.13], [-9.69, 4.25, 38.05], [-11.65, 5.72, 38.02], [-8.84, 4.28, 35.77], [-10.78, 5.72, 35.73], [-0.16, 4.19, 35.68], [-9.81, 5.74, 33.41], [-11.63, 4.33, 33.39], [-7.47, 4.14, 33.37], [-11.91, 3.4, 31.26], [-0.44, 2.54, 29.28], [-8.25, 5.73, 31.13], [-0.52, 5.74, 40.44], [-2.46, 7.21, 40.6], [-4.38, 5.73, 40.38], [-1.51, 7.21, 38.13], [-3.41, 5.73, 38.05], [-5.37, 7.2, 38.02], [-2.56, 5.76, 35.77], [-4.5, 7.2, 35.73], [-6.44, 5.67, 35.68], [-3.5, 7.22, 33.44], [-5.57, 5.65, 33.18], [-1.16, 5.69, 33.36], [-4.47, 5.97, 31.13], [-6.6, 4.46, 30.13], [-1.9, 7.16, 30.99], [-6.8, 7.22, 40.44], [-8.74, 8.69, 40.6], [-10.66, 7.21, 40.38], [-7.79, 8.69, 38.13], [-9.69, 7.21, 38.05], [-11.65, 8.68, 38.02], [-8.84, 7.24, 35.77], [-10.78, 8.68, 35.73], [-0.16, 7.15, 35.68], [-9.83, 8.6, 33.39], [-11.85, 7.19, 33.01], [-7.43, 7.13, 33.39], [-10.7, 6.89, 30.83], [-0.4, 5.37, 30.01], [-8.2, 8.53, 31.09], [-0.52, 8.7, 40.44], [-2.46, 1.29, 40.6], [-4.38, 8.69, 40.38], [-1.51, 1.29, 38.13], [-3.41, 8.69, 38.05], [-5.37, 1.28, 38.02], [-2.56, 8.72, 35.77], [-4.5, 1.28, 35.73], [-6.44, 8.63, 35.68], [-3.52, 1.28, 33.41], [-5.61, 8.67, 33.25], [-1.17, 8.67, 33.32], [-4.18, 8.73, 31.15], [-6.06, 7.71, 30.16], [-1.87, 1.4, 30.99], [-6.8, 1.3, 40.44], [-8.74, 2.77, 40.6], [-10.66, 1.29, 40.38], [-7.79, 2.77, 38.13], [-9.69, 1.29, 38.05], [-11.65, 2.76, 38.02], [-8.84, 1.32, 35.77], [-10.78, 2.76, 35.73], [-0.16, 1.23, 35.68], [-9.85, 2.7, 33.36], [-11.81, 1.23, 33.33], [-7.48, 1.26, 33.32], [-10.63, 0.98, 31.07], [-12.46, 8.5, 30.21], [-8.41, 2.64, 30.97]], "largest_force_eV_per_A": 0.02}, "notes_on_the_results": {"warnings": ["ZnSe₂'s bare levels, and so the dipole, are those of its partly filled plane, and may be far from a real surface's. So may the line-up, where the crystals hardly bond.", "The joined cell has rearranged, moving an atom of F in Ag₂F by 1.8 Å, and another search could end elsewhere."]}, "run_times": ["structure search with the learned potential PET-MAD and D3 (210 atoms): 729 s on 16 vCPUs (AMD EPYC).", "r²SCAN+rVV10 potentials and edges of a bulk crystal in our DFT code (12 atoms): 4 s on 16 vCPUs (AMD EPYC).", "HSE06 band edges of a bulk crystal in our DFT code (12 atoms): 35 s on 16 vCPUs (Intel Xeon).", "r²SCAN+rVV10 relaxation of a slab in our DFT code, 3 runs (90 to 210 atoms): 122 to 2,572 s each on 16 vCPUs (Intel Xeon).", "r²SCAN+rVV10 single point of a slab in our DFT code (210 atoms): 497 s on 60 vCPUs (Intel Xeon).", "r²SCAN+rVV10 single point of a slab in our DFT code, 2 runs (90 to 120 atoms): 201 to 347 s each on 16 vCPUs (Intel Xeon)."]}